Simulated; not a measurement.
{"formula": "YP7", "space_group": "P2_1/c", "property": "Seebeck coefficient against doping and temperature", "of": {"carriers": "holes"}, "method": {"name": "Boltzmann equation at a constant relaxation time, on r²SCAN's bands with spin–orbit coupling", "program": "The DFT code and BoltzTraP2 26.3.1", "known_error": "In our tests on 18 doped crystals with gaps under 1 eV in r²SCAN, it missed 76 measured coefficients by 24 μV/K in the median, and nine in ten by under 100. Our checks add no k-points between the lines that a note describes, so a value can occasionally be off by several times what they show, above all where many bands cross near an edge, as in a supercell."}, "notes": ["Each mass is that of one parabolic band with as many holes and the same conductivity or Seebeck coefficient. Those are of the holes alone, and count the undoped crystal's own among them.", "The values without an axis are for grains of all orientations side by side. In so low a symmetry the axes are the conductivity's principal ones, which are found anew at each doping and temperature.", "While one sign of carrier conducts, the coefficient depends on how the relaxation time changes with energy, and not on its length. The second set of values has scattering in proportion to the density of states, which in doped crystals missed measurements by more, nearly always falling short, and sometimes had the wrong sign.", "The highest power factor is sought among the dopings of 10¹⁷ to 10²¹ per cm³ that give the coefficient the carriers' own sign, and leave the Fermi level within 0.5 eV of the gap.", "Doping only moves the Fermi level in the static crystal's bands, which is crude at 10²¹ per cm³. Phonon drag and polarons are left out, and whether the crystal can be so doped or so heated isn't calculated."], "caution": "Some of these results are doubtful; see the notes after them.", "structure": {"cell": {"a": 6.787, "b": 11.562, "c": 10.046, "beta": 128.75}, "sites": [["Y", "4e", 0.1107, 0.152, 0.2166], ["P", "4e", 0.1653, 0.0131, 0.5052], ["P", "4e", 0.2545, 0.5969, 0.6713], ["P", "4e", 0.2834, 0.72, 0.2503], ["P", "4e", 0.3064, 0.1905, 0.0282], ["P", "4e", 0.3068, 0.0321, 0.9092], ["P", "4e", 0.3066, 0.6619, 0.0494], ["P", "4e", 0.361, 0.1155, 0.738]], "relaxed_in": "r²SCAN", "starting_structure": "a guess, made by putting other elements into another crystal's structure, and relaxing or resizing it with learned potentials"}, "values": {"net_doping_per_cm3": [1e+18, 1e+19, 1e+20, 1e+21], "seebeck_coefficient_microvolt_per_K": {"300 K": [583, 385, 195, 50], "600 K": [633, 466, 270, 92], "900 K": [-10, 394, 312, 126]}, "seebeck_coefficient_with_scattering_by_density_of_states_microvolt_per_K": {"300 K": [534, 337, 153, 3], "600 K": [568, 416, 220, 44], "900 K": [-161, 294, 265, 86]}, "seebeck_coefficient_by_axis_microvolt_per_K": {"best conducting": {"300 K": [584, 386, 194, 43], "600 K": [644, 458, 261, 76], "900 K": [-220, 432, 297, 103]}, "second": {"300 K": [585, 387, 196, 43], "600 K": [596, 462, 266, 83], "900 K": [308, 303, 304, 117]}, "third": {"300 K": [573, 377, 200, null], "600 K": [682, 511, 319, 157], "900 K": [null, 477, 374, 188]}}, "conductivity_over_relaxation_time_1e18_per_ohm_m_s": {"300 K": [0.034, 0.34, 3.2, 23], "600 K": [0.027, 0.26, 2.5, 19], "900 K": [0.14, 0.24, 2.0, 15]}, "conductivity_over_relaxation_time_by_axis_1e18_per_ohm_m_s": {"best conducting": {"300 K": [0.057, 0.57, 5.5, 36], "600 K": [0.044, 0.43, 4.1, 28], "900 K": [0.22, 0.35, 3.0, 22]}, "second": {"300 K": [0.033, 0.33, 3.2, 22], "600 K": [0.027, 0.25, 2.4, 17], "900 K": [0.13, 0.25, 1.8, 14]}, "third": {"300 K": [0.011, 0.11, 1.0, null], "600 K": [0.01, 0.099, 0.98, 9.9], "900 K": [0.058, 0.11, 0.99, 9.9]}}, "undoped_seebeck_coefficient_microvolt_per_K": {"600 K": -61, "900 K": -101}, "undoped_seebeck_coefficient_with_scattering_by_density_of_states_microvolt_per_K": {"600 K": -238, "900 K": -233}, "undoped_seebeck_coefficient_by_axis_microvolt_per_K": {"best conducting": {"600 K": -340, "900 K": -296}, "second": {"600 K": 437, "900 K": 252}, "third": {"600 K": null, "900 K": null}}, "undoped_conductivity_over_relaxation_time_1e18_per_ohm_m_s": {"600 K": 0.0073, "900 K": 0.14}, "undoped_conductivity_over_relaxation_time_by_axis_1e18_per_ohm_m_s": {"best conducting": {"600 K": 0.013, "900 K": 0.24}, "second": {"600 K": 0.0067, "900 K": 0.12}, "third": {"600 K": 0.0025, "900 K": 0.057}}, "undoped_carriers_of_each_sign_per_cm3": {"600 K": 1.3e+17, "900 K": 2.8e+18}, "fermi_level_below_the_valence_band_top_eV": {"300 K": [-0.11, -0.05, 0.02, 0.15], "600 K": [-0.28, -0.17, -0.04, 0.13], "900 K": [-0.39, -0.3, -0.12, 0.09]}, "conductivity_mass_in_electron_masses": {"300 K": [0.84, 0.84, 0.88, 1.2], "600 K": [1.1, 1.1, 1.1, 1.5], "900 K": [1.4, 1.4, 1.4, 1.8]}, "seebeck_mass_in_electron_masses": {"300 K": [2.0, 2.0, 2.0, 1.7], "600 K": [1.9, 1.9, 1.9, 1.6], "900 K": [1.8, 1.8, 1.8, 1.6]}, "highest_power_factor_over_relaxation_time_1e10_W_per_m_K2_s": {"300 K": 13, "600 K": 23, "900 K": 28}, "doping_at_that_power_factor_per_cm3": {"300 K": 2e+20, "600 K": 3e+20, "900 K": 5e+20}, "seebeck_coefficient_at_that_power_factor_microvolt_per_K": {"300 K": 158, "600 K": 177, "900 K": 186}, "gap_of_these_bands_eV": 0.77}, "ground_state": {"method": "r²SCAN", "program": "dft", "energy_above_hull_meV_per_atom": 49, "magnetic_order": "none"}, "notes_on_the_results": {"notes": ["The undoped crystal's own electrons and holes change the coefficient by 10 μV/K or more up to 10¹⁸ per cm³ at 600 K and up to 10¹⁹ at 900 K, and the second set's often at heavier doping and lower temperature too. Those values, of which some even have their sign reversed, hang on the gap, and on giving electrons and holes the same relaxation time. r²SCAN usually makes a gap too narrow. HSE06 gives these bands a gap of 1.14 eV.", "The bands have a gap of 0.77 eV, against a gap of 0.77 eV without spin–orbit coupling.", "Within 0.3 eV of their top, the valence bands have maxima at a point near k = (0.22, 0.33, 0.2) (4 valleys) and at a point near k = (0.28, 0, 0.17) (2 valleys, 0.28 eV lower). Here k is in the reciprocal axes of the conventional cell. Valleys with a barrier of under 15 meV between them count as one. Where two bands cross, the interpolation can make the crossing look like a valley.", "The sums count the calculated bands' states within 1.2 eV of the band edges, with BoltzTraP2's limit on the Fermi function's argument (fd._FD_XMAX) set to 60. For the second set, our script finds the mean squared velocity at each energy in bins of 0.005 meV, on up to eight randomly shifted k-meshes.", "BoltzTraP2 interpolated the bands from 635 k-points that symmetry leaves distinct, and misses further points near the edges by about 2 meV. The crystal's lattice planes lie up to 11.6 Å apart, so each k-point near a band edge was put on a line of 12 across the zone, at right angles to those planes. As a check, the sums were repeated with lines of half as many, and with a Fourier series that is smoother from one line to the next, each time with other random shifts. That changes the given tables of Seebeck coefficients and conductivities by 5% or less, with a coefficient's size taken as at least 86 μV/K and at most 500. Any that it changes by over 5%, or doesn't give, is null, as is an axis's coefficient wherever its conductivity is. So is any mass or power factor that rests on one, or itself changes by over 10%, or whose best doping isn't settled.", "The undoped values hang on the gap, and the coefficient above all on the assumption that electrons and holes have the same relaxation time. At 300 K so few carriers cross the gap that they aren't given.", "The remaining notes are on the crystal's structure and ground state.", "At its size, the gap in r²SCAN is typically 20 to 40% too narrow, by our tests, and can be under half the real one."]}, "run_times": {"this_property": ["r²SCAN+SOC single point with band energies, 4 runs (32 atoms, 36 k-points): from 47 s (bands at 26 k-points) to 4.0 min (bands at 164 k-points) on 16 vCPUs, summing to 8.0 min.", "r²SCAN+SOC single point with band energies, 2 runs (32 atoms, 36 k-points, bands at 124 k-points): 2.5 to 3.2 min each on 16 vCPUs (Intel Xeon).", "BoltzTraP2, band interpolation and Boltzmann transport, 3 runs (32 atoms, 16 bands): from 11 s (635 irreducible k-points) to 15 s (498 irreducible k-points) on 4 vCPUs (Intel Xeon), summing to 38 s.", "BoltzTraP2, band interpolation and search for valleys (32 atoms, 16 bands, 393 irreducible k-points): 2 s on 4 vCPUs (Intel Xeon).", "Together these used 3.7 vCPU-hours."]}}